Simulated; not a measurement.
{"formula": "BaGa2Te4", "space_group": "P4/nbm", "property": "orbital make-up of the electronic states", "method": {"name": "r²SCAN+rVV10, with Löwdin's projections of the states", "program": "our DFT code", "known_error": "In our tests on 61 crystals, our DFT code and VASP agreed within 0.05 eV on a centre and 1 point on a share nine times in ten, but another choice of orbitals often changes a share by 10 to 60% of itself, and typically moves a centre by 0.1 eV, or by 0.3 for an early metal's d and 0.7 for a metal's p."}, "notes": ["Our DFT code projects the states on free atoms' orbitals, made orthogonal by Löwdin's method, and our own script averages over energy, so counts and shares are approximate.", "A shell's centre is the mean energy of the middle 80% of its filled states, over all its element's atoms, and its marks are the means around their 10% and 90% points. Its count includes its share of the bonds, so a formally empty shell has one too.", "Energies are from the valence-band top, and states are counted down to −17 eV. A shell may have gaps between its marks, so its centre is a mean and needn't be a level. Weight in a distant band can pull a mark far out, and the centre too.", "The shares of the highest filled and the lowest empty state are means over any states that are degenerate with them. Those within 0.3 eV can differ, since a flatter band nearby can outweigh that state.", "The rest of the states lies in shells that aren't named, such as most elements' outer s, or in no orbital, as between the atoms. Most metals' empty p shells aren't projected on, so their neighbours' counts and shares take in part of that weight.", "The empty d shell of Ba is projected on for the shares, and not for the counts.", "The d shell of Ba is wide enough to take in part of the neighbours' states, so its weight in the filled states can be too high.", "These states are calculated without spin–orbit coupling, which would split Ba 5p and Te 5p.", "The remaining notes are on the crystal's structure and ground state.", "Without spin–orbit coupling, a narrow gap in r²SCAN+rVV10 of a compound of Sb, Te, Hg or Tl can be too wide as well as too narrow.", "With spin–orbit coupling a gap in r²SCAN+rVV10 is usually too narrow, so it needn't be nearer the real one than the gap without."], "structure": {"origin_choice": 2, "cell": {"a": 8.495, "c": 6.73}, "sites": [["Ba", "2a", 0.25, 0.25, 0], ["Ga", "2c", 0.75, 0.25, 0], ["Ga", "2d", 0.75, 0.25, 0.5], ["Te", "8m", 0.0807, 0.9193, 0.2519]], "relaxed_in": "r²SCAN+rVV10", "starting_structure": "a guess, made by putting other elements into another crystal's structure, and relaxing or resizing it with learned potentials"}, "values": {"filled_shells": {"Ba 5p": {"electrons_per_atom": 6.0, "centre_eV": -12.95, "lower_mark_eV": -13.1, "upper_mark_eV": -12.4}, "Ga 4s": {"electrons_per_atom": 1.1, "centre_eV": -6.47, "lower_mark_eV": -11.4, "upper_mark_eV": -4.0}, "Ga 4p": {"electrons_per_atom": 1.9, "centre_eV": null, "lower_mark_eV": null, "upper_mark_eV": -1.2}, "Te 5s": {"electrons_per_atom": 1.7, "centre_eV": -10.3, "lower_mark_eV": -11.6, "upper_mark_eV": -6.4}, "Te 5p": {"electrons_per_atom": 4.5, "centre_eV": -1.74, "lower_mark_eV": -4.5, "upper_mark_eV": -0.5}}, "shares_within_0.3_eV_of_the_valence_band_top_percent": {"Te 5p": 91, "Ga 4p": 4, "Ba 5d": 2, "Te 5s": 1, "the rest": 2}, "shares_within_0.3_eV_of_the_conduction_band_bottom_percent": {"Ga 4s": 41, "Te 5p": 38, "Ba 5d": 15, "Ga 4p": 2, "the rest": 4}, "shares_of_the_highest_filled_state_percent": {"Te 5p": 86, "Ga 4p": 13, "the rest": 1}, "shares_of_the_lowest_empty_state_percent": {"Ga 4s": 44, "Te 5p": 37, "Ba 5d": 16, "the rest": 4}}, "ground_state": {"method": "r²SCAN+rVV10", "program": "our DFT code", "energy_above_hull_meV_per_atom": 0, "magnetic_order": "none"}, "notes_on_the_results": {"notes": ["Part of Ga 4p lies far down, among the s bands, which pull its lower mark down to −10.7 eV, and can pull its centre too, which comes out at −4.56 eV, so neither is given as a value.", "The highest energy at which Ba 5p holds most of the states is −12.83 eV, and the next band begins 0.90 eV above that."]}, "run_times": {"this_property": ["Our DFT code, r²SCAN+rVV10 single point with density of states, 2 runs (14 atoms, 80 k-points, 441-point k-mesh for the density of states): 28 to 29 s each on 16 vCPUs (AMD EPYC).", "Of these, the runs added for the analysis of the shells (methods run: r²SCAN+rVV10) used 7.5 vCPU-minutes.", "Of these, the runs added for the analysis of the band edges (methods run: r²SCAN+rVV10) used 7.7 vCPU-minutes.", "A calculation may also rest on runs that weren't added for it."]}}